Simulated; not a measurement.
{"series": "Paramagnetic pairs with an interstitial H in diamond, at the charge 0", "what_changes": "its partner (a small v is a vacancy)", "about": "These values are gathered from the members' own records, and the series may have further members that aren't given here. A pair of members is compared in the methods that have both. The methods disagree on it if two put it in opposite orders, each by more than any stated margin, and it's otherwise too close to tell if one is within that margin. Signs are counted likewise. A percentage is null where the mean size is within the margin. Agreement between methods doesn't show that they're right.", "quantities": [{"quantity": "the principal hyperfine coupling of ¹³C, for the shell and along the axis where it's largest in HSE06, in MHz", "methods_and_checks": ["These are calculated by DFT in VASP, in HSE06, a dielectric-dependent PBE0, r²SCAN and PBEsol, all at HSE06's static structure, with no spin–orbit coupling. Even in the hybrids, a small isotropic part can be off by tens of per cent or more for that reason, as each record's tests on radicals show. Each cell has one k-point. For the same spin density a coupling goes as 1/S. Against measured couplings, HSE06's median error in size was 7% for nuclei other than transition-metal guests' own, which passed our check, and 39% for those, which missed it: d³ and d⁵ ions were too small, and the d⁷ and d⁸ ions of Co, Ni and Cu too large."], "members": [{"member": "Be_C, S = 1/2", "note": "its spin is spread widely", "HSE06": 132.0}, {"member": "C_i, S = 1/2", "HSE06": 247.0, "DD-PBE0": 237.0, "r²SCAN": 300.0, "PBEsol": 200.0}, {"member": "Mg_C, S = 1/2", "note": "its own record has a further note. The energy changes little in HSE06 as the spin is shared otherwise among its atoms, so a real centre may share it otherwise, or show an average.", "HSE06": 189.0, "DD-PBE0": 164.0, "r²SCAN": 188.0}, {"member": "S_C, S = 1/2", "HSE06": 167.0, "DD-PBE0": 163.0, "r²SCAN": 167.0, "PBEsol": 150.0}, {"member": "v_C, S = 3/2", "note": "another state is lower", "HSE06": 114.0, "DD-PBE0": 109.0, "r²SCAN": 130.0, "PBEsol": 93.8}]}]}